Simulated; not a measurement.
{"series": "The 180° wall on (100), with the tetragonal pattern reversed and the polar layers in register, moving so that the threefold oxygens pass through the cations' plane, into the next tetrahedron along c, with Sr in place of a cation paired with a vacancy of O, neutral, at (0, 0, 0) and (0.25, −0.25, 0.25) of the non-polar parent's cell, in a supercell of 192 sites", "what_changes": "the crystal", "about": "These values are gathered from the members' own records, and the series may have further members that aren't given here. A pair of members is compared in the methods that have both. The methods disagree on it if two put it in opposite orders, each by more than any stated margin, and it's otherwise too close to tell if one is within that margin. Signs are counted likewise. A percentage is null where the mean size is within the margin. Agreement between methods doesn't show that they're right.", "quantities": [{"quantity": "the defect's binding energy to the wall, in eV", "methods_and_checks": ["Plane-wave PAW DFT at 0 K in the DFT code. The structures are r²SCAN+rVV10's, and the other methods are single points on those, scaled to their own lattices. No measured binding energy was found. In cells of 1.5 to 2.25 times the area, those of 54 cases in wurtzites changed on average by 7% of their mean size (one more took another form), three in PbTiO₃ by 27% and nine in HfO₂ by 23%."], "members": [{"member": "HfO₂", "note": "At 3 of its places the flat wall was no minimum, and all or part of it moved with no barrier.", "r²SCAN+rVV10": 1.281, "r²SCAN": 1.35, "PBEsol": 1.216, "LDA": 1.193, "HSE06": 1.434}, {"member": "Hf₀.₅Zr₀.₅O₂ (ordered, in planes that alternate along c)", "note": "At 2 of its places the flat wall was no minimum, and all or part of it moved with no barrier.", "r²SCAN+rVV10": 1.214, "r²SCAN": 1.287, "PBEsol": 1.156, "LDA": 1.128, "HSE06": 1.388}], "agreement": {"margin": 0.02, "all methods": {"on_each_member's_sign": {"agree": 2, "disagree": 0}, "on_each_pair's_order": {"agree": 1, "disagree": 0}}, "r²SCAN against r²SCAN+rVV10": {"on_each_member's_sign": {"agree": 2, "disagree": 0}, "on_each_pair's_order": {"agree": 1, "disagree": 0}, "mean_difference": 0.071, "mean_absolute_difference_as_percent_of_the_mean_size": 5.7, "mean_absolute_difference_in_changes_between_members_as_percent_of_their_mean_size": 6.0}, "PBEsol against r²SCAN+rVV10": {"on_each_member's_sign": {"agree": 2, "disagree": 0}, "on_each_pair's_order": {"agree": 1, "disagree": 0}, "mean_difference": -0.0615, "mean_absolute_difference_as_percent_of_the_mean_size": 4.9, "mean_absolute_difference_in_changes_between_members_as_percent_of_their_mean_size": 10.4}, "LDA against r²SCAN+rVV10": {"on_each_member's_sign": {"agree": 2, "disagree": 0}, "on_each_pair's_order": {"agree": 1, "disagree": 0}, "mean_difference": -0.087, "mean_absolute_difference_as_percent_of_the_mean_size": 7.0, "mean_absolute_difference_in_changes_between_members_as_percent_of_their_mean_size": 3.0}, "HSE06 against r²SCAN+rVV10": {"on_each_member's_sign": {"agree": 2, "disagree": 0}, "on_each_pair's_order": {"agree": 1, "disagree": 0}, "mean_difference": 0.163, "mean_absolute_difference_as_percent_of_the_mean_size": 13.1, "mean_absolute_difference_in_changes_between_members_as_percent_of_their_mean_size": 31.3}}}, {"quantity": "the highest climb to pass the defect, in the harder direction, less the clean wall's barrier, in eV", "methods_and_checks": ["Plane-wave PAW DFT at 0 K in the DFT code. The structures are r²SCAN+rVV10's, and the other methods are single points on those, scaled to their own lattices. These barriers are for a periodic cell, and none has been checked against a measurement. In AlN eight defects' effects on one changed by 100% of their mean size, on average, in a cell of twice the area."], "members": [{"member": "HfO₂", "note": "At 3 of its places the flat wall was no minimum, and all or part of it moved with no barrier. Switching carries one part of the defect along, and a wall that leaves it behind wasn't calculated.", "r²SCAN+rVV10": 1.321, "r²SCAN": 1.381, "PBEsol": 1.245, "LDA": 1.227, "HSE06": 1.459}, {"member": "Hf₀.₅Zr₀.₅O₂ (ordered, in planes that alternate along c)", "note": "At 2 of its places the flat wall was no minimum, and all or part of it moved with no barrier. Band 3 has a well on its way. Between its images the highest climbs, upwards and downwards, are 1.36 and 0.03 eV in r²SCAN+rVV10, while the other values count only its top and its ends. Switching carries one part of the defect along, and a wall that leaves it behind wasn't calculated.", "r²SCAN+rVV10": 1.248, "r²SCAN": 1.314, "PBEsol": 1.179, "LDA": 1.154, "HSE06": 1.417}], "agreement": {"margin": 0.02, "all methods": {"on_each_member's_sign": {"agree": 2, "disagree": 0}, "on_each_pair's_order": {"agree": 1, "disagree": 0}}, "r²SCAN against r²SCAN+rVV10": {"on_each_member's_sign": {"agree": 2, "disagree": 0}, "on_each_pair's_order": {"agree": 1, "disagree": 0}, "mean_difference": 0.063, "mean_absolute_difference_as_percent_of_the_mean_size": 4.9, "mean_absolute_difference_in_changes_between_members_as_percent_of_their_mean_size": 8.2}, "PBEsol against r²SCAN+rVV10": {"on_each_member's_sign": {"agree": 2, "disagree": 0}, "on_each_pair's_order": {"agree": 1, "disagree": 0}, "mean_difference": -0.0725, "mean_absolute_difference_as_percent_of_the_mean_size": 5.6, "mean_absolute_difference_in_changes_between_members_as_percent_of_their_mean_size": 9.6}, "LDA against r²SCAN+rVV10": {"on_each_member's_sign": {"agree": 2, "disagree": 0}, "on_each_pair's_order": {"agree": 1, "disagree": 0}, "mean_difference": -0.094, "mean_absolute_difference_as_percent_of_the_mean_size": 7.3, "mean_absolute_difference_in_changes_between_members_as_percent_of_their_mean_size": 0.0}, "HSE06 against r²SCAN+rVV10": {"on_each_member's_sign": {"agree": 2, "disagree": 0}, "on_each_pair's_order": {"agree": 1, "disagree": 0}, "mean_difference": 0.154, "mean_absolute_difference_as_percent_of_the_mean_size": 12.0, "mean_absolute_difference_in_changes_between_members_as_percent_of_their_mean_size": 42.5}}}]}